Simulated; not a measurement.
{"formula": "Pa2F9", "space_group": "I-43m", "property": "Bader charges", "method": {"name": "r²SCAN, with Bader's analysis of the density", "program": "our DFT code", "known_error": "In our tests on over 100 crystals, our DFT code's and VASP's mean charges of an element differed by 0.01 e in the median, and by about 0.3 e at most, in perchlorates, where our DFT code's match a calculation with all the electrons."}, "notes": ["A Bader charge is not an oxidation state: in a salt it's usually smaller, and in an alloy it also counts how the atoms share the space.", "Our own script averages the atoms' charges, and gives any maximum of the density on a bond between two like atoms of a non-metal or metalloid to those atoms.", "Electrons between the atoms, as in an electride, count as an atom's unless the density has a maximum there.", "The values leave out spin–orbit coupling.", "The remaining notes are on the crystal's structure and ground state.", "Few compounds of Pa have been made, so a missing competing phase is likelier than usual.", "A partly filled 5f shell has several states in r²SCAN, and a calculation can end in one that is up to 0.1 eV per atom above the lowest, with another gap and another ranking of the magnetic orders.", "r²SCAN can give a metal moments that are too large, or that the real one lacks, and can choose the wrong order."], "caution": "The crystal's structure or ground state is in some doubt; see the notes after the results.", "structure": {"cell": {"a": 8.516}, "sites": [["Pa", "8c", 0.1877, 0.1877, 0.1877], ["F", "12e", 0.2266, 0, 0], ["F", "24g", 0.2076, 0.2076, 0.4436]], "relaxed_in": "r²SCAN", "starting_structure": "a guess, made by putting other elements into another crystal's structure, and relaxing or resizing it with learned potentials"}, "values": {"mean_charges_e": {"Pa": 3.22, "F": -0.72}, "mean_basin_volumes_Å3": {"Pa": 14.6, "F": 13.4}}, "ground_state": {"method": "r²SCAN", "program": "our DFT code", "energy_above_hull_meV_per_atom": 0, "magnetic_order": "antiferromagnetic"}, "notes_on_the_results": {"notes": ["The basins leave out 3% of the cell, where the density is under 0.001 electrons per bohr³.", "The remaining notes are on the crystal's structure and ground state.", "The ground state's moments on protactinium are the spins alone, without the orbital moments that spin–orbit coupling brings. The real moments on protactinium, and their order, may be quite different, or they may vanish.", "The ground state's Fermi level lies about 0.2 eV above a gap of about 4.4 eV, with 4 electrons between them for every 44 atoms. r²SCAN puts the filled 5f levels of protactinium too high and the empty ones too low, which can close a gap. Such salts are usually insulators, so the real crystal may well have a gap."]}, "run_times": {"this_property": ["Our DFT code, r²SCAN single point with Bader charges (44 atoms, 128 k-points, spin-polarised): 9.2 min on 16 vCPUs (Intel Xeon)."]}}